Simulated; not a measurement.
{"formula": "BaNi2S4", "space_group": "P2_1/m", "property": "phonon spectrum", "method": {"name": "harmonic phonons by finite displacements in r²SCAN", "program": "The DFT code for the forces and phonopy 4.13 for the interpolation, with our own scripts for the force constants and sums", "known_error": "In our tests of r²SCAN on insulators without moments, the highest optical frequency at Γ, without any longitudinal shift, was typically 1.3% from the measured one (91 crystals) and the entropy at 298 K 1.2% (62), with nine in ten within about 6 and 4%, but one soft polar mode was 30% too low."}, "notes": ["The force constants are from frozen waves at 8 distinct wavevectors, on a superlattice that is at least 12 Å across.", "The LO–TO splitting is from Born charges and ε∞ found by perturbation theory with r²SCAN.", "The optical frequencies at Γ are without the shift of the longitudinal modes.", "The sums over the modes are given whether or not the crystal survives to each temperature, and leave out anharmonicity and thermal expansion.", "An instability between the calculated wavevectors could be missed, as could a weak one to a uniform strain.", "The Debye temperature is that of a Debye spectrum with the same mean frequency, and can lie far from the usual one, which rests on the sound waves.", "The dispersion's lines are in the reciprocal axes of the conventional cell, and run from Γ up to the wave that doubles the primitive cell. A point with * is interpolated, which is least sure for the lowest branches, and can make a real mode imaginary. At ζ = 0 the longitudinal modes have their shift for that direction.", "Wavevectors q are in the reciprocal axes of the conventional cell."], "values": {"has_imaginary_modes": false, "highest_frequency_cm-1": 447, "optical_frequencies_at_gamma_cm-1": [66, 69, 72, 79, 83, 104, 122, 128, 140, 143, 157, 165, 170, 175, 176, 180, 192, 202, 213, 224, 245, 255, 271, 273, 292, 299, 308, 326, 334, 339, 358, 361, 369, 371, 391, 399, 400, 436, 437], "highest_longitudinal_frequency_at_gamma_cm-1": 447, "frequencies_at_zone_boundary_cm-1": {"q = (1/2, 0, 1/2)": [38, 58, 70, 71, 81, 82, 86, 92, 102, 103, 135, 142, 145, 154, 161, 162, 169, 177, 183, 192, 202, 218, 232, 238, 239, 279, 292, 295, 305, 306, 322, 335, 337, 340, 357, 382, 386, 391, 392, 394, 437, 441], "q = (0, 0, 1/2)": [44, 49, 51, 54, 70, 81, 83, 87, 90, 124, 125, 142, 143, 158, 167, 169, 169, 180, 181, 196, 203, 212, 223, 237, 250, 270, 271, 292, 299, 309, 330, 333, 338, 361, 361, 369, 371, 391, 399, 400, 439, 442], "q = (0, 1/2, 0)": [53, 53, 67, 67, 86, 86, 92, 92, 105, 105, 130, 130, 138, 138, 166, 166, 186, 186, 195, 195, 205, 205, 226, 226, 264, 264, 298, 298, 302, 302, 330, 330, 338, 338, 363, 363, 384, 384, 394, 394, 437, 437], "q = (1/2, 0, 0)": [55, 57, 68, 69, 77, 89, 93, 100, 103, 108, 130, 140, 145, 153, 157, 160, 177, 182, 182, 185, 196, 216, 230, 233, 240, 280, 293, 297, 299, 304, 323, 336, 336, 341, 359, 381, 385, 392, 392, 396, 439, 445], "q = (0, 1/2, 1/2)": [60, 60, 70, 70, 79, 79, 94, 94, 106, 106, 129, 129, 143, 143, 170, 170, 184, 184, 195, 195, 204, 204, 220, 220, 259, 259, 300, 300, 304, 304, 329, 329, 338, 338, 364, 364, 383, 383, 395, 395, 439, 439], "q = (1/2, 1/2, 1/2)": [65, 65, 73, 73, 91, 91, 102, 102, 119, 119, 122, 122, 140, 140, 174, 174, 182, 182, 190, 190, 193, 193, 225, 225, 274, 274, 295, 295, 305, 305, 327, 327, 346, 346, 360, 360, 380, 380, 396, 396, 437, 437], "q = (1/2, 1/2, 0)": [66, 66, 70, 70, 92, 92, 107, 107, 121, 121, 125, 125, 139, 139, 174, 174, 181, 181, 186, 186, 197, 197, 223, 223, 270, 270, 294, 294, 306, 306, 327, 327, 346, 346, 361, 361, 381, 381, 397, 397, 438, 438]}, "dispersion_cm-1": {"(ζ, 0, 0)": {"ζ = 0": [0, 0, 0, 66, 69, 79, 80, 83, 104, 123, 128, 140, 143, 157, 165, 170, 176, 178, 180, 192, 202, 216, 224, 246, 255, 271, 273, 292, 299, 308, 326, 334, 339, 358, 361, 369, 371, 391, 399, 400, 437, 444], "ζ = 1/4*": [35, 36, 61, 70, 73, 76, 82, 93, 109, 115, 122, 139, 145, 156, 162, 170, 177, 177, 181, 193, 196, 214, 229, 234, 250, 274, 280, 293, 301, 318, 319, 335, 337, 345, 361, 373, 384, 391, 396, 396, 438, 445], "ζ = 1/2": [55, 57, 68, 69, 77, 89, 93, 100, 103, 108, 130, 140, 145, 153, 157, 160, 177, 182, 182, 185, 196, 216, 230, 233, 240, 280, 293, 297, 299, 304, 323, 336, 336, 341, 359, 381, 385, 392, 392, 396, 439, 445]}, "(0, ζ, 0)": {"ζ = 0": [0, 0, 0, 69, 72, 72, 79, 83, 104, 122, 134, 141, 143, 157, 165, 170, 175, 176, 180, 197, 202, 213, 224, 245, 255, 272, 273, 292, 299, 308, 326, 334, 339, 359, 361, 369, 371, 391, 399, 400, 437, 437], "ζ = 1/4*": [28, 36, 60, 67, 77, 81, 85, 92, 103, 111, 125, 141, 147, 156, 158, 168, 170, 181, 182, 200, 208, 209, 219, 242, 256, 273, 283, 295, 299, 310, 321, 333, 335, 356, 362, 362, 383, 385, 394, 399, 437, 437], "ζ = 1/2": [53, 53, 67, 67, 86, 86, 92, 92, 105, 105, 130, 130, 138, 138, 166, 166, 186, 186, 195, 195, 205, 205, 226, 226, 264, 264, 298, 298, 302, 302, 330, 330, 338, 338, 363, 363, 384, 384, 394, 394, 437, 437]}, "(0, 0, ζ)": {"ζ = 0": [0, 0, 0, 66, 69, 78, 79, 83, 119, 125, 128, 140, 143, 157, 165, 170, 176, 176, 180, 192, 202, 213, 224, 245, 255, 271, 273, 292, 299, 308, 328, 334, 339, 358, 361, 369, 371, 391, 399, 400, 437, 442], "ζ = 1/4*": [26, 29, 46, 61, 64, 76, 80, 85, 112, 123, 126, 142, 143, 157, 166, 169, 172, 178, 181, 194, 202, 213, 224, 241, 253, 271, 272, 292, 299, 309, 329, 334, 339, 360, 361, 369, 371, 391, 399, 400, 438, 442], "ζ = 1/2": [44, 49, 51, 54, 70, 81, 83, 87, 90, 124, 125, 142, 143, 158, 167, 169, 169, 180, 181, 196, 203, 212, 223, 237, 250, 270, 271, 292, 299, 309, 330, 333, 338, 361, 361, 369, 371, 391, 399, 400, 439, 442]}}, "density_of_states": {"bin_width_cm-1": 25, "percent_of_modes": [0, 2, 8, 8, 7, 7, 7, 9, 6, 4, 3, 6, 6, 8, 5, 10, 0, 5]}, "mean_frequency_cm-1": 227, "mean_frequency_by_element_cm-1": {"Ba": 82, "Ni": 211, "S": 271}, "debye_temperature_of_the_mean_frequency_K": 435, "widest_gap_cm-1": 35, "branch_groups": [{"branches": 40, "range_cm-1": [0, 401], "kinetic_energy_percent": {"S": 55, "Ni": 30, "Ba": 15}}, {"branches": 2, "range_cm-1": [436, 447], "kinetic_energy_percent": {"S": 99}}], "zero_point_energy_meV_per_atom": 42.2, "vibrational_free_energy_meV_per_atom": {"50 K": 42, "100 K": 39, "200 K": 24, "298 K": -1, "600 K": -118, "1000 K": -331}, "vibrational_entropy_J_per_K_mol_atoms": {"50 K": 2.8, "100 K": 8.8, "200 K": 20.0, "298 K": 28.3, "600 K": 44.7, "1000 K": 57.2}, "isochoric_heat_capacity_J_per_K_mol_atoms": {"50 K": 5.4, "100 K": 12.3, "200 K": 19.6, "298 K": 22.2, "600 K": 24.2, "1000 K": 24.7}, "isochoric_specific_heat_at_298_K_J_per_g_K": 0.405, "mean_on_site_force_constant_N_per_m": {"Ba": 62, "Ni": 191, "S": 159}, "rms_displacement_along_one_axis_at_298_K_Å": {"Ba": 0.105, "Ni": 0.087, "S": 0.093}, "rms_displacement_along_one_axis_at_0_K_Å": {"Ba": 0.041, "Ni": 0.043, "S": 0.05}, "rms_displacement_by_axis_at_298_K_Å": {"Ba": {"a": 0.099, "b": 0.104, "c": 0.106}, "Ni": {"a": 0.08, "b": 0.08, "c": 0.096}, "S": {"a": 0.088, "b": 0.089, "c": 0.098}}}, "structure": {"cell": {"a": 6.495, "b": 6.515, "c": 7.145, "beta": 109.43}, "sites": [["Ba", "2e", 0.2825, 0.25, 0.4927], ["Ni", "2a", 0, 0, 0], ["Ni", "2e", 0.5125, 0.25, 0.0079], ["S", "2e", 0.0254, 0.25, 0.8004], ["S", "2e", 0.7909, 0.25, 0.5134], ["S", "4f", 0.3595, 0.0034, 0.1237]], "relaxed_in": "r²SCAN", "starting_structure": "a guess, made by putting other elements into another crystal's structure, and relaxing or resizing it with learned potentials"}, "ground_state": {"method": "r²SCAN", "program": "dft", "energy_above_hull_meV_per_atom": 33, "magnetic_order": "none"}, "notes_on_the_results": {"notes": ["The zone's boundary is listed only where a wave doubles the cell. The softest mode there has 40% of its kinetic energy on S, 38% on Ba and 22% on Ni.", "The remaining notes are on the crystal's structure and ground state.", "At its size, the gap in r²SCAN is typically 20 to 40% too narrow, by our tests, and can be under half the real one."]}, "run_times": {"this_property": ["r²SCAN single point, 115 runs: from 12 s (14 atoms, 192 k-points) to 81 s (28 atoms, 96 k-points) on 16 vCPUs, summing to 65 min.", "r²SCAN DFPT permittivity and Born charges with their ground state (14 atoms, 80 k-points, further k-points of its own for the field's response): 38 s on 16 vCPUs (AMD EPYC).", "phonopy, phonon spectrum and thermal properties from given force constants (14 atoms): 7 s on 4 vCPUs (Intel Xeon).", "phonopy, phonon density of states from given force constants (14 atoms): 3 s on 4 vCPUs (Intel Xeon).", "phonopy, phonon dispersion from given force constants (14 atoms): 2 s on 4 vCPUs (Intel Xeon).", "Together these used 18 vCPU-hours."]}}